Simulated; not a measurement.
{"material": "P-3m1 HfS₂(0001) on R-3m Bi₂Te₂S(0001)", "family": "junctions of semiconductors and insulators", "design": {"substrate": "Bi2Te2S", "film": "HfS2", "fit": 1}, "method": "One abrupt interface between two stoichiometric slabs in vacuum, at 0 K, with the film strained to the substrate. Indices are on the axes of each space group's standard setting. Each crystal was relaxed beforehand in r²SCAN+rVV10 in VASP. The learned potential PET-MAD ranked its faces and endings, and with D3 chose the arrangement, and but for magnetic metals and some other magnets set the film's thinning and inner displacements and each slab's far face, which DFT holds as they are. r²SCAN+rVV10 in our DFT code (PAW, 480 eV, dipole correction) relaxed up to 6 Å on each side of the interface, and the same atoms of each slab alone, for up to three pairs of endings. The values are those of the pair with the highest work of separation less the cost of its two cuts, which is the potential's less what the bare slabs gain in DFT. Band edges are those of the unstrained bulk crystals in HSE06, plus any spin–orbit shift, lined up by the atoms' potentials in each slab's middle, and followed to the interface along any field there. The spin–orbit shifts of Bi₂Te₂S are HSE06's own, on that build. They're how far the whole zone's edges move, against the mean potential, when the coupling is turned on. The spin–orbit shifts of HfS₂ are from r²SCAN in VASP.", "check_against_measurements": {"summary": "The valence offsets were compared with published measurements on 103 pairs, whatever face was measured, and the conduction offsets on 40, many of them derived from measured gaps. They were 0.91 and 0.93 eV off (root mean square). Half of the valence offsets were within 0.38 eV, but 19 missed by over 1 eV, and the worst by 3.9 eV. Sorted afterwards, those with a face that is said to be made neutral by a partly filled plane, or with a warning of a field, did no better than predicting no change, and those with a gap of over 6 eV were about 1.2 eV off. The work and the dipole are unchecked. About a fifth of the library was added after this comparison: most of its magnets, ordered alloys and semimetals, every crystal of over 24 atoms, and those with Pr, Nd or a noble gas.", "properties": {"valence offset": {"bar": "missed, with a mean error in a change of 0.92 eV, against a bar of 0.35 and 1.76 for predicting no change", "least_change_taken_as_resolved": "0.95 eV"}, "conduction offset": {"bar": "missed, with a mean error in a change of 0.70 eV, against a bar of 0.35 and 1.42 for predicting no change", "least_change_taken_as_resolved": "0.95 eV"}}}, "known_limit": "Our DFT code often warns that a k-mesh, which is shifted off Γ, lacks the crystal's symmetry. For 107 bulk crystals with that warning, the HSE06 gaps were within 0.1 eV of VASP's. Its effect on the slabs is untested.", "warnings": ["Nothing tests how far the two crystals would react in time, or whether this interface could be grown. Other faces, endings or oxygen contents can give very different values."], "caution": "Some of these results are doubtful; see the notes after them.", "substrate": {"formula": "Bi2Te2S", "space_group": "R-3m", "lattice_lengths_A": [4.259, 4.259, 30.581], "face": "(0001)", "cells_in_the_ending": 1, "outer_planes_before_relaxing": "Te, Bi at 1.8 Å", "on_the_relaxed_bare_face": "each element's outermost atom lies at a depth of 0.0 Å for Te, 1.8 Å for Bi and 3.5 Å for S", "hse06_gap_eV": 0.14, "r2scan_rvv10_gap_without_spin_orbit_coupling_eV": 0.61, "spin_orbit_coupling_included": true, "bare_ionisation_energy_eV": 5.33, "bare_electron_affinity_eV": 5.2}, "film": {"formula": "HfS2", "space_group": "P-3m1", "lattice_lengths_A": [3.63, 3.63, 5.885], "face": "(0001)", "cells_in_the_ending": 1, "outer_planes_before_relaxing": "S, Hf at 1.4 Å, S at 2.9 Å", "on_the_relaxed_bare_face": "each element's outermost atom lies at a depth of 0.0 Å for S and 1.4 Å for Hf", "note": "The lattice lengths are the unstrained crystal's, and the bare levels the strained film's.", "hse06_gap_eV": 1.85, "r2scan_rvv10_gap_without_spin_orbit_coupling_eV": 1.33, "spin_orbit_coupling_included": true, "bare_ionisation_energy_eV": 6.89, "bare_electron_affinity_eV": 5.04}, "fit": "4 cells of HfS₂(0001) on 3 of Bi₂Te₂S(0001), with [2-1-10] along [10-10], in 47.1 Å² and 93 atoms; the film is strained by +1.6% and +1.6% in the plane and −0.9% along its normal", "values": {"valence_offset_eV": -1.44, "conduction_offset_eV": 0.27, "work_of_separation_J_per_m2": 0.24, "shortest_distance_across_A": 3.58, "interface_dipole_eV": 0.11, "alignment": "straddling (type I), with the lower conduction edge in Bi₂Te₂S and the higher valence edge in Bi₂Te₂S"}, "standard_errors": {}, "definitions": {"valence_offset_eV": "The film's valence edge less the substrate's.", "conduction_offset_eV": "The film's conduction edge less the substrate's.", "work_of_separation_J_per_m2": "The energy to part the interface into two relaxed slabs, with the film still strained.", "shortest_distance_across_A": "The shortest distance between an atom of the substrate and one of the film.", "interface_dipole_eV": "How far joining raises the film's levels against the substrate's, from where a common vacuum level puts them."}, "search": ["the learned potential PET-MAD, with D3's dispersion, relaxed 32 placings, and has a work of separation of 0.27 J/m² for this one", "Bi₂Te₂S ends, before relaxing and in one cell of its face, in Te, Bi at 1.8 Å", "HfS₂ ends, before relaxing and in one cell of its face, in S, Hf at 1.4 Å, S at 2.9 Å"], "other_endings": [], "bonding": "shortest distance across 3.58 Å (S–Te, the film's atom first); contacts within 1.17 times their covalent radii and 0.7 Å of both atoms' shortest: none", "structure": {"cell_A": [[0.0, 7.377, 0.0], [-6.389, -3.689, 0.0], [0.0, 0.0, 64.8]], "symbols": "Te Bi S Bi Te Te Bi S Bi Te Te Bi S Bi Te Te Bi S Bi Te Te Bi S Bi Te Te Bi S Bi Te Te Bi S Bi Te Te Bi S Bi Te Te Bi S Bi Te S Hf S S Hf S S Hf S S Hf S S Hf S S Hf S S Hf S S Hf S S Hf S S Hf S S Hf S S Hf S S Hf S S Hf S S Hf S S Hf S", "substrate_atoms": 45, "positions_from_the_learned_potential_A": [[-2.12, 3.69, 6.87], [-2.12, 1.24, 8.64], [-4.25, 2.46, 10.39], [-2.13, 3.69, 12.11], [-2.13, 1.23, 13.89], [-4.26, 2.46, 17.07], [-4.26, 0.0, 18.84], [-2.13, 1.23, 20.57], [-4.26, 2.46, 22.3], [-4.26, 0.0, 24.08], [-2.13, 1.23, 27.26], [-4.26, 2.46, 29.04], [-4.26, 0.01, 30.75], [-2.14, 1.23, 32.52], [-4.26, 2.49, 34.27], [-4.25, 0.0, 6.87], [-4.25, -2.45, 8.64], [-6.38, -1.23, 10.39], [-4.26, -0.0, 12.11], [-4.26, -2.46, 13.89], [-0.0, 2.46, 17.07], [-6.39, -3.69, 18.84], [-4.26, -2.46, 20.57], [-0.0, 2.46, 22.3], [-6.39, -3.69, 24.08], [-4.26, -2.46, 27.26], [-6.39, -1.23, 29.04], [-0.02, -0.01, 30.74], [-4.27, -2.46, 32.5], [-6.38, -1.25, 34.29], [-6.38, 3.69, 6.87], [-6.38, 1.24, 8.64], [-2.12, -1.23, 10.39], [-0.0, -0.0, 12.11], [-6.39, 1.23, 13.89], [-2.13, -1.23, 17.07], [-2.13, 3.69, 18.84], [-0.0, 4.92, 20.57], [-2.13, -1.23, 22.3], [-2.13, 3.69, 24.08], [-0.0, 4.92, 27.26], [-2.13, -1.23, 29.04], [-2.12, 3.68, 30.75], [-0.01, 4.91, 32.53], [-2.16, -1.25, 34.28], [-0.14, 1.43, 57.93], [-2.27, 1.43, 56.52], [-1.2, 3.28, 55.12], [-0.14, 1.43, 52.11], [-2.27, 1.43, 50.7], [-1.2, 3.27, 49.29], [-0.14, 1.43, 46.28], [-2.27, 1.43, 44.87], [-1.2, 3.27, 43.46], [-0.14, 1.42, 40.46], [-2.27, 1.42, 39.07], [-1.21, 3.27, 37.64], [-0.14, 5.12, 57.93], [-2.27, 5.12, 56.52], [-1.2, -0.41, 55.12], [-0.14, 5.12, 52.11], [-2.27, 5.12, 50.7], [-1.2, -0.42, 49.29], [-0.14, 5.12, 46.28], [-2.27, 5.12, 44.87], [-1.2, -0.42, 43.46], [-0.14, 5.11, 40.46], [-2.26, 5.11, 39.06], [-1.19, -0.41, 37.65], [-3.33, -0.41, 57.93], [-5.46, -0.42, 56.52], [-4.4, 1.43, 55.12], [-3.33, -0.41, 52.11], [-5.46, -0.41, 50.7], [-4.4, 1.43, 49.29], [-3.33, -0.41, 46.28], [-5.46, -0.41, 44.87], [-4.4, 1.43, 43.46], [-3.33, -0.42, 40.46], [-5.46, -0.43, 39.06], [-4.4, 1.41, 37.66], [-3.33, 3.28, 57.93], [-5.46, 3.27, 56.52], [-4.4, -2.25, 55.12], [-3.33, 3.27, 52.11], [-5.46, 3.27, 50.7], [-4.4, -2.26, 49.29], [-3.33, 3.27, 46.28], [-5.46, 3.27, 44.87], [-4.4, -2.26, 43.46], [-3.33, 3.27, 40.46], [-5.46, 3.26, 39.06], [-4.4, -2.27, 37.63]], "relaxed_positions_A": [[-2.12, 3.69, 6.87], [-2.12, 1.24, 8.64], [-4.25, 2.46, 10.39], [-2.13, 3.69, 12.11], [-2.13, 1.23, 13.89], [-4.26, 2.46, 17.07], [-4.26, 0.0, 18.84], [-2.13, 1.23, 20.57], [-4.26, 2.46, 22.3], [-4.26, 0.0, 24.08], [-2.13, 1.23, 27.26], [-4.26, 2.46, 29.04], [-4.26, 0.02, 30.76], [-2.13, 1.23, 32.5], [-4.26, 2.48, 34.25], [-4.25, 0.0, 6.87], [-4.25, -2.45, 8.64], [-6.38, -1.23, 10.39], [-4.26, 0.0, 12.11], [-4.26, -2.46, 13.89], [0.0, 2.46, 17.07], [-6.39, -3.69, 18.84], [-4.26, -2.46, 20.57], [0.0, 2.46, 22.3], [-6.39, -3.69, 24.08], [-4.26, -2.46, 27.26], [-6.39, -1.23, 29.04], [-0.01, -0.01, 30.76], [-4.27, -2.46, 32.48], [-6.37, -1.24, 34.26], [-6.38, 3.69, 6.87], [-6.38, 1.24, 8.64], [-2.12, -1.23, 10.39], [0.0, 0.0, 12.11], [-6.39, 1.23, 13.89], [-2.13, -1.23, 17.07], [-2.13, 3.69, 18.84], [0.0, 4.92, 20.57], [-2.13, -1.23, 22.3], [-2.13, 3.69, 24.08], [0.0, 4.92, 27.26], [-2.13, -1.23, 29.04], [-2.12, 3.68, 30.77], [-0.01, 4.92, 32.5], [-2.16, -1.24, 34.26], [-0.14, 1.43, 57.97], [-2.27, 1.43, 56.56], [-1.2, 3.27, 55.15], [-0.14, 1.43, 52.14], [-2.27, 1.43, 50.73], [-1.2, 3.27, 49.33], [-0.14, 1.43, 46.31], [-2.27, 1.43, 44.91], [-1.2, 3.27, 43.5], [-0.13, 1.42, 40.49], [-2.27, 1.42, 39.08], [-1.21, 3.27, 37.66], [-0.14, 5.12, 57.97], [-2.27, 5.11, 56.56], [-1.2, -0.41, 55.15], [-0.14, 5.11, 52.14], [-2.27, 5.11, 50.73], [-1.2, -0.42, 49.33], [-0.14, 5.11, 46.31], [-2.27, 5.11, 44.91], [-1.2, -0.42, 43.5], [-0.14, 5.11, 40.48], [-2.27, 5.11, 39.07], [-1.2, -0.41, 37.67], [-3.33, -0.41, 57.97], [-5.46, -0.42, 56.56], [-4.4, 1.43, 55.15], [-3.33, -0.42, 52.14], [-5.46, -0.42, 50.73], [-4.4, 1.42, 49.33], [-3.33, -0.42, 46.31], [-5.46, -0.42, 44.91], [-4.4, 1.42, 43.5], [-3.33, -0.43, 40.49], [-5.46, -0.43, 39.07], [-4.4, 1.41, 37.67], [-3.33, 3.28, 57.97], [-5.46, 3.27, 56.56], [-4.4, -2.26, 55.15], [-3.33, 3.27, 52.14], [-5.46, 3.27, 50.73], [-4.4, -2.26, 49.33], [-3.33, 3.27, 46.31], [-5.46, 3.27, 44.91], [-4.4, -2.26, 43.5], [-3.33, 3.27, 40.49], [-5.46, 3.27, 39.08], [-4.4, -2.27, 37.65]], "largest_force_eV_per_A": 0.028}, "notes_on_the_results": {"warnings": ["Spin–orbit coupling may close or invert Bi₂Te₂S's gap, so its edges may be out by a few tenths of an eV.", "The comparison with measurements had no search of the whole zone, and took every spin–orbit shift from r²SCAN, so it doesn't test how the edges of Bi₂Te₂S are found here."]}, "run_times": ["structure search with the learned potential PET-MAD and D3 (93 atoms): 65 s on 16 vCPUs (AMD EPYC).", "r²SCAN+rVV10 potentials and edges of a bulk crystal in our DFT code, 2 runs (3 to 5 atoms): 5 to 14 s each on 16 vCPUs (AMD EPYC).", "HSE06 band edges of a bulk crystal in our DFT code, 2 runs (3 to 5 atoms): 8 to 16 s each on 16 vCPUs (AMD EPYC).", "r²SCAN+rVV10 relaxation of a slab in our DFT code, 3 runs (45 to 93 atoms): 29 to 224 s each on 16 vCPUs (AMD EPYC).", "r²SCAN+rVV10 single point of a slab in our DFT code, 3 runs (45 to 93 atoms): 27 to 137 s each on 16 vCPUs (AMD EPYC).", "HSE06 band edges of Bi₂Te₂S, at listed points and over the zone, in our DFT code (5 atoms): 21 s on 16 vCPUs (Intel Xeon).", "HSE06 band edges of Bi₂Te₂S over the zone, without and with spin–orbit coupling, each started from r²SCAN, in our DFT code (5 atoms): 418 s on 16 vCPUs (Intel Xeon).", "HSE06 band edges of HfS₂, at listed points and over the zone, in our DFT code (3 atoms): 14 s on 16 vCPUs (AMD EPYC)."]}